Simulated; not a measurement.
{"formula": "LaNiAgGe2", "space_group": "I-4m2", "property": "orbital make-up of the electronic states", "method": {"name": "r²SCAN, with Löwdin's projections of the states", "program": "our DFT code", "known_error": "In our tests on 61 crystals, our DFT code and VASP agreed within 0.05 eV on a centre and 1 point on a share nine times in ten, but another choice of orbitals often changes a share by 10 to 60% of itself, and typically moves a centre by 0.1 eV, or by 0.3 for an early metal's d and 0.7 for a metal's p."}, "notes": ["Our DFT code projects the states on free atoms' orbitals, made orthogonal by Löwdin's method, and our own script averages over energy, so counts and shares are approximate.", "A shell's centre is the mean energy of the middle 80% of its filled states, over all its element's atoms, and its marks are the means around their 10% and 90% points. Its count includes its share of the bonds, so a formally empty shell has one too.", "Energies are from the Fermi level, and states are counted down to −12 eV, or −17 for La 5d, Ge 4s and Ge 4p. A shell may have gaps between its marks, so its centre is a mean and needn't be a level. Weight in a distant band can pull a mark far out, and the centre too.", "Densities of states are of both spins, and are converged to about 5%, except beside narrow peaks and in dips. Those at the Fermi level are averaged over about 0.1 eV, so beside a steep edge they take in its tail.", "The rest of the states lies in shells that aren't named, such as most elements' outer s, or in no orbital, as between the atoms. Most metals' empty p shells aren't projected on, so their neighbours' counts and shares take in part of that weight.", "The d shell of La is wide enough to take in part of the neighbours' states, so its weight in the filled states and at the Fermi level can be too high.", "The f shell of La is empty in the free atom, so its count is mixed in from other states, and its weight in the filled states and at the Fermi level depends much on the projection."], "structure": {"cell": {"a": 4.306, "c": 10.298}, "sites": [["La", "2a", 0, 0, 0], ["Ni", "2c", 0, 0.5, 0.25], ["Ag", "2d", 0, 0.5, 0.75], ["Ge", "4e", 0, 0, 0.3774]], "relaxed_in": "r²SCAN", "starting_structure": "a guess, made by putting other elements into a known structure and scaling its cell"}, "values": {"filled_shells": {"La 5d": {"electrons_per_atom": 2.2, "centre_eV": -2.49, "lower_mark_eV": -8.0, "upper_mark_eV": -0.3}, "La 4f": {"electrons_per_atom": 0.2, "centre_eV": -1.84, "lower_mark_eV": -5.8, "upper_mark_eV": -0.2}, "Ni 3d": {"electrons_per_atom": 8.9, "centre_eV": -1.46, "lower_mark_eV": -2.6, "upper_mark_eV": -0.5}, "Ag 4d": {"electrons_per_atom": 9.7, "centre_eV": -5.66, "lower_mark_eV": -6.4, "upper_mark_eV": -4.1}, "Ge 4s": {"electrons_per_atom": 1.4, "centre_eV": -8.92, "lower_mark_eV": -10.4, "upper_mark_eV": -3.5}, "Ge 4p": {"electrons_per_atom": 3.0, "centre_eV": -3.05, "lower_mark_eV": -6.4, "upper_mark_eV": -0.7}}, "states_at_the_fermi_level_per_eV_per_atom": 0.43, "mean_states_per_eV_per_atom_in_ranges_from_the_fermi_level": {"−1.5 to 0 eV": 1.07, "−0.3 to 0 eV": 0.51, "0 to 0.3 eV": 0.41, "0 to 1.5 eV": 0.32}, "shares_at_the_fermi_level_percent": {"Ni 3d": 31, "Ge 4p": 27, "La 5d": 24, "La 4f": 4, "Ag 4d": 4, "Ge 4s": 3, "the rest": 7}, "states_at_the_fermi_level_per_eV_per_atom_of_its_element": {"La 5d": 0.52, "La 4f": 0.086, "Ni 3d": 0.68, "Ag 4d": 0.078, "Ge 4s": 0.037, "Ge 4p": 0.29}}, "ground_state": {"method": "r²SCAN", "program": "our DFT code", "energy_above_hull_meV_per_atom": 125, "magnetic_order": "none"}, "notes_on_the_results": {"notes": ["Within 1.5 eV of the Fermi level the density of states, per eV and atom and averaged over about 0.1 eV, is highest (1.90) at −1.40 eV. It stays above half of that from −1.53 to −0.43 eV, which reaches beyond those 1.5 eV. Within 1.5 eV of the Fermi level it is lowest (0.18) at +0.95 eV."]}, "run_times": {"this_property": ["Our DFT code, r²SCAN single point with density of states (5 atoms, 9×9×9 k-mesh, 17×17×17 k-mesh for the density of states): 70 s on 4 vCPUs (AMD EPYC)."]}}